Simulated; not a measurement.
{"material": "Fm-3m NiO(100) on P4₂/mnm MnO₂(100)", "family": "junctions of semiconductors and insulators", "design": {"substrate": "MnO2", "film": "NiO", "fit": 1}, "method": "One abrupt interface between two stoichiometric slabs in vacuum, at 0 K, with the film strained to the substrate. Indices are on the axes of each space group's standard setting. Each crystal was relaxed beforehand in r²SCAN+rVV10 in VASP. The learned potential PET-MAD ranked its faces and endings, and with D3 chose the arrangement, and but for magnetic metals and some other magnets set the film's thinning and inner displacements and each slab's far face, which DFT holds as they are. r²SCAN+rVV10 in our DFT code (PAW, 480 eV, dipole correction) relaxed up to 6 Å on each side of the interface, and the same atoms of each slab alone, for up to three pairs of endings. The values are those of the pair with the highest work of separation less the cost of its two cuts, which is the potential's less what the bare slabs gain in DFT. Band edges are those of the unstrained bulk crystals in HSE06, plus any spin–orbit shift from r²SCAN in VASP, lined up by the atoms' potentials in each slab's middle, and followed to the interface along any field there.", "check_against_measurements": {"summary": "The valence offsets were compared with published measurements on 103 pairs, whatever face was measured, and the conduction offsets on 40, many of them derived from measured gaps. They were 0.91 and 0.93 eV off (root mean square). Half of the valence offsets were within 0.38 eV, but 19 missed by over 1 eV, and the worst by 3.9 eV. Sorted afterwards, those with a face that is said to be made neutral by a partly filled plane, or with a warning of a field, did no better than predicting no change, and those with a gap of over 6 eV were about 1.2 eV off. The work and the dipole are unchecked. About a fifth of the library was added after this comparison: most of its magnets, ordered alloys and semimetals, every crystal of over 24 atoms, and those with Pr, Nd or a noble gas.", "properties": {"valence offset": {"bar": "missed, with a mean error in a change of 0.92 eV, against a bar of 0.35 and 1.76 for predicting no change", "least_change_taken_as_resolved": "0.95 eV"}, "conduction offset": {"bar": "missed, with a mean error in a change of 0.70 eV, against a bar of 0.35 and 1.42 for predicting no change", "least_change_taken_as_resolved": "0.95 eV"}}}, "known_limit": "Our DFT code often warns that a k-mesh, which is shifted off Γ, lacks the crystal's symmetry. For 107 bulk crystals with that warning, the HSE06 gaps were within 0.1 eV of VASP's. Its effect on the slabs is untested.", "warnings": ["HSE06 can miss a magnet's gap by over 1 eV. It makes those of iron(III)'s and chromium(III)'s oxides too wide, and those of manganese(II)'s compounds too narrow.", "Only one relative direction of the two magnets' spins was tried.", "Nothing tests how far the two crystals would react in time, or whether this interface could be grown. Other faces, endings or oxygen contents can give very different values."], "caution": "Some of these results are doubtful; see the notes after them.", "substrate": {"formula": "MnO2", "space_group": "P4_2/mnm", "lattice_lengths_A": [4.381, 4.381, 2.862], "face": "(100)", "cells_in_the_ending": 1, "outer_planes_before_relaxing": "O, Mn at 0.9 Å, O at 1.7 Å, O at 2.2 Å", "on_the_relaxed_bare_face": "each element's outermost atom lies at a depth of 0.0 Å for O and 0.9 Å for Mn", "space_group_note": "The group is that without the spins. The cell was relaxed in a magnetic order of lower symmetry.", "hse06_gap_eV": 1.77, "r2scan_rvv10_gap_without_spin_orbit_coupling_eV": 0.38, "spin_orbit_coupling_included": false, "bare_ionisation_energy_eV": 8.59, "bare_electron_affinity_eV": 6.81}, "film": {"formula": "NiO", "space_group": "Fm-3m", "lattice_lengths_A": [4.149, 4.149, 4.149], "face": "(100)", "cells_in_the_ending": 1, "outer_planes_before_relaxing": "Ni₂O₂, Ni₂O₂ at 2.1 Å", "on_the_relaxed_bare_face": "each element's outermost atom lies at a depth of 0.0 Å for O and 0.0 Å for Ni", "space_group_note": "The group is that without the spins. The cell was relaxed in a magnetic order of lower symmetry.", "note": "The lattice lengths are the unstrained crystal's, and the bare levels the strained film's.", "hse06_gap_eV": 4.63, "r2scan_rvv10_gap_without_spin_orbit_coupling_eV": 2.4, "spin_orbit_coupling_included": false, "bare_ionisation_energy_eV": 6.03, "bare_electron_affinity_eV": 1.4}, "fit": "3 cells of NiO(100) on 4 of MnO₂(100), with [01-1] along [001], in 50.2 Å² and 228 atoms; the film is strained by −0.5% and −2.4% in the plane and +1.0% along its normal", "values": {"valence_offset_eV": -0.02, "conduction_offset_eV": 2.83, "work_of_separation_J_per_m2": 1.52, "shortest_distance_across_A": 1.94, "interface_dipole_eV": -2.58, "alignment": "between types I and II, as the two valence edges are nearly level"}, "standard_errors": {}, "definitions": {"valence_offset_eV": "The film's valence edge less the substrate's.", "conduction_offset_eV": "The film's conduction edge less the substrate's.", "work_of_separation_J_per_m2": "The energy to part the interface into two relaxed slabs, with the film still strained.", "shortest_distance_across_A": "The shortest distance between an atom of the substrate and one of the film.", "interface_dipole_eV": "How far joining raises the film's levels against the substrate's, from where a common vacuum level puts them."}, "search": ["the learned potential PET-MAD, with D3's dispersion, relaxed 32 placings, and has a work of separation of 1.20 J/m² for this one", "MnO₂ ends, before relaxing and in one cell of its face, in O, Mn at 0.9 Å, O at 1.7 Å, O at 2.2 Å", "NiO ends, before relaxing and in one cell of its face, in Ni₂O₂, Ni₂O₂ at 2.1 Å", "the potential has no spin, and was given Ge in place of Mn and Mg in place of Ni"], "other_endings": [], "bonding": "shortest distance across 1.94 Å (Ni–O, the film's atom first); contacts within 1.17 times their covalent radii and 0.7 Å of both atoms' shortest: Ni–O 8.0 per nm² at 1.94–1.97 Å", "magnetism": ["bulk MnO₂ is antiferromagnetic, with 2.7 µB on Mn, which came lowest from 7 collinear starts in VASP's r²SCAN before it was relaxed, by 5 meV for each magnetic atom; longer and non-collinear orders weren't tried, and the real crystal's may differ", "in our DFT code's spheres, which differ from VASP's, its magnetic atoms nearest the interface have 2.4 to 3.1 µB on Mn, against 2.4 µB on Mn at the bare face; inside the slab they have 2.4 µB on Mn", "MnO₂'s cells are counted as magnetic ones, and its slab's moments needn't cancel", "bulk NiO is antiferromagnetic, with 1.6 µB on Ni, which came lowest from 3 collinear starts in VASP's r²SCAN before it was relaxed, by 170 meV for each magnetic atom; longer and non-collinear orders weren't tried, and the real crystal's may differ", "in our DFT code's spheres, which differ from VASP's, its magnetic atoms nearest the interface have 1.4 to 1.6 µB on Ni, against 1.6 µB on Ni at the bare face; inside the slab they have 1.6 µB on Ni", "NiO's cells are counted as magnetic ones, and its slab's moments needn't cancel", "with spins started as in the bulk, the joined cell has 0.1 µB, and its parts 0.0"], "moments_of_the_structures_atoms_bohr_magnetons": [-0.02, -2.41, -0.03, 0.04, 2.38, 0.05, -0.04, -2.39, -0.05, 0.05, 2.4, 0.05, -0.05, -2.39, -0.05, 0.05, 2.4, 0.05, -0.05, -2.39, -0.05, 0.05, 2.41, 0.04, -0.05, -2.33, -0.06, 0.03, 3.07, -0.03, -0.02, -2.41, -0.03, 0.04, 2.38, 0.05, -0.04, -2.39, -0.05, 0.05, 2.4, 0.05, -0.05, -2.39, -0.05, 0.05, 2.4, 0.05, -0.05, -2.39, -0.05, 0.05, 2.4, 0.04, -0.05, -2.3, -0.01, 0.02, 2.44, -0.03, -0.02, -2.41, -0.03, 0.04, 2.38, 0.05, -0.04, -2.39, -0.05, 0.05, 2.4, 0.05, -0.05, -2.39, -0.05, 0.05, 2.4, 0.05, -0.05, -2.39, -0.05, 0.05, 2.41, 0.04, -0.07, -2.34, -0.02, 0.02, 2.47, 0.05, -0.02, -2.41, -0.03, 0.04, 2.38, 0.05, -0.04, -2.39, -0.05, 0.05, 2.4, 0.05, -0.05, -2.39, -0.05, 0.05, 2.4, 0.05, -0.05, -2.39, -0.05, 0.05, 2.4, 0.04, -0.05, -2.31, -0.03, 0.02, 2.73, 0.05, 1.55, 0.06, -1.55, -0.06, 1.56, -0.03, -1.56, 0.03, 1.55, -0.0, -1.55, 0.0, 1.56, -0.0, -1.56, 0.0, 1.56, -0.0, -1.56, -0.0, 1.56, -0.0, -1.56, 0.0, 1.55, -0.01, -1.56, 0.01, 1.49, -0.02, -1.56, -0.01, 1.51, -0.1, -1.61, -0.02, 1.55, 0.06, -1.55, -0.06, 1.56, -0.03, -1.56, 0.03, 1.55, -0.0, -1.55, 0.0, 1.56, -0.0, -1.56, 0.0, 1.56, -0.0, -1.56, -0.01, 1.56, -0.0, -1.56, 0.0, 1.55, -0.03, -1.56, 0.01, 1.21, -0.02, -1.57, -0.0, 1.5, -0.1, -1.61, -0.09, 1.55, 0.06, -1.55, -0.06, 1.56, -0.03, -1.56, 0.03, 1.55, -0.0, -1.55, 0.0, 1.56, -0.0, -1.56, 0.0, 1.56, -0.0, -1.56, 0.0, 1.56, -0.0, -1.56, 0.0, 1.55, -0.01, -1.54, 0.01, 1.5, 0.03, -1.55, -0.03, 1.35, -0.09, -1.55, 0.02], "structure": {"cell_A": [[5.725, 0.0, 0.0], [0.0, 8.762, 0.0], [0.0, 0.0, 56.0]], "symbols": "O Mn O O Mn O O Mn O O Mn O O Mn O O Mn O O Mn O O Mn O O Mn O O Mn O O Mn O O Mn O O Mn O O Mn O O Mn O O Mn O O Mn O O Mn O O Mn O O Mn O O Mn O O Mn O O Mn O O Mn O O Mn O O Mn O O Mn O O Mn O O Mn O O Mn O O Mn O O Mn O O Mn O O Mn O O Mn O O Mn O O Mn O O Mn O O Mn O O Mn O Ni O Ni O Ni O Ni O Ni O Ni O Ni O Ni O Ni O Ni O Ni O Ni O Ni O Ni O Ni O Ni O Ni O Ni O Ni O Ni O Ni O Ni O Ni O Ni O Ni O Ni O Ni O Ni O Ni O Ni O Ni O Ni O Ni O Ni O Ni O Ni O Ni O Ni O Ni O Ni O Ni O Ni O Ni O Ni O Ni O Ni O Ni O Ni O Ni O Ni O Ni O Ni O Ni O Ni O", "substrate_atoms": 120, "positions_from_the_learned_potential_A": [[5.72, 2.79, 7.51], [1.43, 2.26, 8.49], [0.0, 1.19, 9.26], [1.43, 3.45, 9.88], [0.0, 8.76, 10.7], [1.43, 0.85, 11.54], [5.72, 3.04, 12.05], [1.43, 2.19, 12.91], [0.0, 1.33, 13.77], [1.43, 3.52, 14.24], [0.0, 0.0, 15.1], [1.43, 0.86, 15.96], [0.0, 3.05, 16.43], [1.43, 2.19, 17.29], [0.0, 1.33, 18.15], [1.43, 3.52, 18.62], [0.0, 0.0, 19.48], [1.43, 0.86, 20.34], [0.0, 3.05, 20.81], [1.43, 2.19, 21.67], [0.0, 1.33, 22.53], [1.43, 3.52, 23.0], [0.0, 0.0, 23.86], [1.43, 0.84, 24.78], [0.0, 3.05, 25.31], [1.43, 2.17, 26.11], [0.0, 1.28, 27.0], [1.43, 3.39, 27.61], [0.0, 8.73, 28.27], [1.43, 0.4, 29.33], [5.72, 7.17, 7.51], [1.43, 6.65, 8.49], [0.0, 5.57, 9.26], [1.43, 7.84, 9.88], [0.0, 4.38, 10.7], [1.43, 5.23, 11.54], [5.72, 7.42, 12.05], [1.43, 6.57, 12.91], [0.0, 5.71, 13.77], [1.43, 7.9, 14.24], [0.0, 4.38, 15.1], [1.43, 5.24, 15.96], [0.0, 7.43, 16.43], [1.43, 6.57, 17.29], [0.0, 5.71, 18.15], [1.43, 7.9, 18.62], [0.0, 4.38, 19.48], [1.43, 5.24, 20.34], [0.0, 7.43, 20.81], [1.43, 6.57, 21.67], [0.0, 5.71, 22.53], [1.43, 7.9, 23.0], [0.0, 4.38, 23.86], [1.43, 5.21, 24.74], [0.0, 7.42, 25.23], [1.43, 6.55, 26.02], [0.0, 5.64, 26.87], [1.43, 7.73, 27.47], [5.72, 4.5, 28.27], [1.43, 5.14, 29.22], [2.86, 2.79, 7.51], [4.29, 2.26, 8.49], [2.86, 1.19, 9.26], [4.29, 3.45, 9.88], [2.86, 8.76, 10.7], [4.29, 0.85, 11.54], [2.86, 3.04, 12.05], [4.29, 2.19, 12.91], [2.86, 1.33, 13.77], [4.29, 3.52, 14.24], [2.86, 0.0, 15.1], [4.29, 0.86, 15.96], [2.86, 3.05, 16.43], [4.29, 2.19, 17.29], [2.86, 1.33, 18.15], [4.29, 3.52, 18.62], [2.86, 0.0, 19.48], [4.29, 0.86, 20.34], [2.86, 3.05, 20.81], [4.29, 2.19, 21.67], [2.86, 1.33, 22.53], [4.29, 3.52, 23.0], [2.86, 0.0, 23.86], [4.29, 0.84, 24.78], [2.86, 3.05, 25.31], [4.29, 2.17, 26.11], [2.86, 1.28, 27.0], [4.29, 3.39, 27.61], [2.86, 8.73, 28.27], [4.29, 0.4, 29.33], [2.86, 7.17, 7.51], [4.29, 6.65, 8.49], [2.86, 5.57, 9.26], [4.29, 7.84, 9.88], [2.86, 4.38, 10.7], [4.29, 5.23, 11.54], [2.86, 7.42, 12.05], [4.29, 6.57, 12.91], [2.86, 5.71, 13.77], [4.29, 7.9, 14.24], [2.86, 4.38, 15.1], [4.29, 5.24, 15.96], [2.86, 7.43, 16.43], [4.29, 6.57, 17.29], [2.86, 5.71, 18.15], [4.29, 7.9, 18.62], [2.86, 4.38, 19.48], [4.29, 5.24, 20.34], [2.86, 7.43, 20.81], [4.29, 6.57, 21.67], [2.86, 5.71, 22.53], [4.29, 7.9, 23.0], [2.86, 4.38, 23.86], [4.29, 5.21, 24.74], [2.86, 7.42, 25.23], [4.29, 6.55, 26.02], [2.86, 5.64, 26.87], [4.29, 7.73, 27.47], [2.86, 4.5, 28.27], [4.29, 5.14, 29.22], [4.28, 5.55, 48.48], [5.71, 7.01, 48.48], [1.42, 5.55, 48.47], [2.85, 7.01, 48.49], [5.71, 7.01, 46.36], [1.42, 5.55, 46.34], [2.85, 7.01, 46.36], [4.28, 5.55, 46.34], [1.42, 5.55, 44.24], [2.85, 7.01, 44.22], [4.28, 5.55, 44.24], [5.72, 7.01, 44.22], [2.85, 7.01, 42.11], [4.29, 5.55, 42.11], [5.72, 7.01, 42.11], [1.42, 5.55, 42.11], [4.29, 5.55, 40.02], [5.72, 7.01, 40.02], [1.43, 5.55, 40.02], [2.86, 7.01, 40.02], [0.0, 7.01, 37.92], [1.43, 5.55, 37.92], [2.86, 7.01, 37.92], [4.3, 5.55, 37.92], [1.43, 5.56, 35.76], [2.86, 7.01, 35.84], [4.29, 5.56, 35.76], [0.0, 7.01, 35.84], [2.86, 7.01, 33.59], [4.29, 5.56, 33.69], [5.72, 7.01, 33.58], [1.43, 5.56, 33.69], [4.29, 5.53, 31.38], [5.72, 7.02, 31.49], [1.43, 5.53, 31.38], [2.86, 7.02, 31.49], [4.28, 8.47, 48.48], [5.71, 1.17, 48.48], [1.42, 8.47, 48.47], [2.85, 1.17, 48.49], [5.71, 1.17, 46.36], [1.42, 8.47, 46.34], [2.85, 1.17, 46.36], [4.28, 8.47, 46.34], [1.42, 8.47, 44.24], [2.85, 1.17, 44.22], [4.28, 8.47, 44.24], [5.72, 1.17, 44.22], [2.85, 1.17, 42.11], [4.29, 8.47, 42.11], [5.72, 1.17, 42.11], [1.42, 8.47, 42.11], [4.29, 8.47, 40.02], [5.72, 1.17, 40.02], [1.43, 8.47, 40.02], [2.86, 1.17, 40.02], [0.0, 1.17, 37.92], [1.43, 8.47, 37.92], [2.86, 1.17, 37.92], [4.3, 8.47, 37.92], [1.43, 8.46, 35.77], [2.86, 1.17, 35.84], [4.29, 8.46, 35.77], [0.0, 1.17, 35.84], [2.86, 1.15, 33.68], [4.29, 8.45, 33.71], [5.72, 1.15, 33.68], [1.43, 8.46, 33.71], [4.29, 8.51, 31.46], [5.72, 1.19, 31.65], [1.43, 8.51, 31.46], [2.86, 1.19, 31.65], [4.28, 2.63, 48.48], [5.71, 4.09, 48.48], [1.42, 2.63, 48.47], [2.85, 4.09, 48.49], [5.71, 4.09, 46.36], [1.42, 2.63, 46.34], [2.85, 4.09, 46.36], [4.28, 2.63, 46.34], [1.42, 2.63, 44.24], [2.85, 4.09, 44.22], [4.28, 2.63, 44.24], [5.72, 4.09, 44.22], [2.85, 4.09, 42.11], [4.29, 2.63, 42.11], [5.72, 4.09, 42.11], [1.42, 2.63, 42.11], [4.29, 2.63, 40.02], [5.72, 4.09, 40.02], [1.43, 2.63, 40.02], [2.86, 4.09, 40.02], [0.0, 4.09, 37.92], [1.43, 2.63, 37.92], [2.86, 4.09, 37.92], [4.3, 2.63, 37.92], [1.43, 2.63, 35.78], [2.86, 4.1, 35.84], [4.29, 2.63, 35.78], [5.72, 4.1, 35.84], [2.86, 4.11, 33.64], [4.29, 2.64, 33.74], [5.72, 4.11, 33.64], [1.43, 2.64, 33.74], [4.29, 2.61, 31.63], [5.72, 4.06, 31.57], [1.43, 2.61, 31.63], [2.86, 4.06, 31.57]], "relaxed_positions_A": [[5.72, 2.79, 7.51], [1.43, 2.26, 8.49], [0.0, 1.19, 9.26], [1.43, 3.45, 9.88], [0.0, 8.76, 10.7], [1.43, 0.85, 11.54], [5.72, 3.04, 12.05], [1.43, 2.19, 12.91], [0.0, 1.33, 13.77], [1.43, 3.52, 14.24], [0.0, 0.0, 15.1], [1.43, 0.86, 15.96], [0.0, 3.05, 16.43], [1.43, 2.19, 17.29], [0.0, 1.33, 18.15], [1.43, 3.52, 18.62], [0.0, 0.0, 19.48], [1.43, 0.86, 20.34], [0.0, 3.05, 20.81], [1.43, 2.19, 21.67], [0.0, 1.33, 22.53], [1.43, 3.52, 23.0], [0.0, 0.0, 23.86], [1.43, 0.86, 24.73], [-0.0, 3.08, 25.26], [1.41, 2.19, 26.11], [-0.0, 1.32, 26.92], [1.42, 3.42, 27.56], [0.0, 8.62, 28.26], [1.46, 0.45, 29.3], [5.72, 7.17, 7.51], [1.43, 6.65, 8.49], [0.0, 5.57, 9.26], [1.43, 7.84, 9.88], [0.0, 4.38, 10.7], [1.43, 5.23, 11.54], [5.72, 7.42, 12.05], [1.43, 6.57, 12.91], [0.0, 5.71, 13.77], [1.43, 7.9, 14.24], [0.0, 4.38, 15.1], [1.43, 5.24, 15.96], [0.0, 7.43, 16.43], [1.43, 6.57, 17.29], [0.0, 5.71, 18.15], [1.43, 7.9, 18.62], [0.0, 4.38, 19.48], [1.43, 5.24, 20.34], [0.0, 7.43, 20.81], [1.43, 6.57, 21.67], [0.0, 5.71, 22.53], [1.43, 7.9, 23.0], [0.0, 4.38, 23.86], [1.43, 5.24, 24.68], [0.0, 7.43, 25.21], [1.44, 6.55, 26.02], [-0.0, 5.65, 26.86], [1.46, 7.73, 27.43], [5.72, 4.49, 28.22], [1.42, 5.15, 29.21], [2.86, 2.79, 7.51], [4.29, 2.26, 8.49], [2.86, 1.19, 9.26], [4.29, 3.45, 9.88], [2.86, 8.76, 10.7], [4.29, 0.85, 11.54], [2.86, 3.04, 12.05], [4.29, 2.19, 12.91], [2.86, 1.33, 13.77], [4.29, 3.52, 14.24], [2.86, 0.0, 15.1], [4.29, 0.86, 15.96], [2.86, 3.05, 16.43], [4.29, 2.19, 17.29], [2.86, 1.33, 18.15], [4.29, 3.52, 18.62], [2.86, 0.0, 19.48], [4.29, 0.86, 20.34], [2.86, 3.05, 20.81], [4.29, 2.19, 21.67], [2.86, 1.33, 22.53], [4.29, 3.52, 23.0], [2.86, 0.0, 23.86], [4.29, 0.87, 24.73], [2.86, 3.08, 25.27], [4.31, 2.19, 26.1], [2.86, 1.31, 26.98], [4.31, 3.41, 27.58], [2.86, 8.71, 28.19], [4.25, 0.39, 29.33], [2.86, 7.17, 7.51], [4.29, 6.65, 8.49], [2.86, 5.57, 9.26], [4.29, 7.84, 9.88], [2.86, 4.38, 10.7], [4.29, 5.23, 11.54], [2.86, 7.42, 12.05], [4.29, 6.57, 12.91], [2.86, 5.71, 13.77], [4.29, 7.9, 14.24], [2.86, 4.38, 15.1], [4.29, 5.24, 15.96], [2.86, 7.43, 16.43], [4.29, 6.57, 17.29], [2.86, 5.71, 18.15], [4.29, 7.9, 18.62], [2.86, 4.38, 19.48], [4.29, 5.24, 20.34], [2.86, 7.43, 20.81], [4.29, 6.57, 21.67], [2.86, 5.71, 22.53], [4.29, 7.9, 23.0], [2.86, 4.38, 23.86], [4.3, 5.24, 24.68], [2.86, 7.43, 25.2], [4.28, 6.56, 26.02], [2.87, 5.64, 26.83], [4.27, 7.75, 27.42], [2.86, 4.46, 28.24], [4.31, 5.2, 29.19], [4.27, 5.58, 48.11], [5.7, 7.04, 48.12], [1.4, 5.58, 48.11], [2.83, 7.04, 48.12], [5.7, 7.04, 45.99], [1.4, 5.58, 45.97], [2.83, 7.04, 45.99], [4.27, 5.58, 45.97], [1.4, 5.58, 43.87], [2.84, 7.04, 43.85], [4.27, 5.58, 43.87], [5.7, 7.04, 43.85], [2.84, 7.04, 41.74], [4.27, 5.58, 41.74], [5.7, 7.04, 41.74], [1.41, 5.58, 41.74], [4.27, 5.58, 39.65], [5.7, 7.04, 39.65], [1.41, 5.58, 39.65], [2.84, 7.04, 39.65], [-0.02, 7.04, 37.55], [1.42, 5.58, 37.55], [2.85, 7.04, 37.55], [4.28, 5.58, 37.55], [1.42, 5.58, 35.44], [2.85, 7.03, 35.44], [4.29, 5.58, 35.44], [-0.01, 7.03, 35.45], [2.86, 7.04, 33.31], [4.29, 5.59, 33.33], [5.73, 7.04, 33.29], [1.43, 5.58, 33.33], [4.3, 5.57, 31.13], [5.74, 7.07, 31.27], [1.44, 5.59, 31.1], [2.86, 7.05, 31.3], [4.27, 8.5, 48.11], [5.7, 1.2, 48.12], [1.4, 8.5, 48.11], [2.83, 1.2, 48.12], [5.7, 1.2, 45.99], [1.4, 8.5, 45.97], [2.83, 1.2, 45.99], [4.27, 8.5, 45.97], [1.4, 8.5, 43.87], [2.84, 1.2, 43.85], [4.27, 8.5, 43.87], [5.7, 1.2, 43.85], [2.84, 1.2, 41.74], [4.27, 8.5, 41.74], [5.7, 1.2, 41.74], [1.41, 8.5, 41.74], [4.27, 8.5, 39.65], [5.7, 1.2, 39.65], [1.41, 8.5, 39.65], [2.84, 1.2, 39.65], [-0.02, 1.2, 37.55], [1.42, 8.5, 37.55], [2.85, 1.2, 37.55], [4.28, 8.5, 37.55], [1.42, 8.48, 35.46], [2.86, 1.19, 35.43], [4.29, 8.48, 35.46], [-0.01, 1.19, 35.49], [2.86, 1.19, 33.43], [4.29, 8.49, 33.37], [5.73, 1.19, 33.41], [1.45, 8.51, 33.38], [4.31, 8.55, 31.2], [5.71, 1.26, 31.45], [1.46, 8.55, 31.14], [2.89, 1.25, 31.54], [4.27, 2.66, 48.11], [5.7, 4.12, 48.12], [1.4, 2.66, 48.11], [2.83, 4.12, 48.12], [5.7, 4.12, 45.99], [1.4, 2.66, 45.97], [2.83, 4.12, 45.99], [4.27, 2.66, 45.97], [1.4, 2.66, 43.87], [2.84, 4.12, 43.85], [4.27, 2.66, 43.87], [5.7, 4.12, 43.85], [2.84, 4.12, 41.74], [4.27, 2.66, 41.74], [5.7, 4.12, 41.74], [1.41, 2.66, 41.74], [4.27, 2.66, 39.65], [5.7, 4.12, 39.65], [1.41, 2.66, 39.65], [2.84, 4.12, 39.65], [-0.02, 4.12, 37.55], [1.42, 2.66, 37.55], [2.85, 4.12, 37.55], [4.28, 2.66, 37.55], [1.42, 2.67, 35.48], [2.85, 4.12, 35.46], [4.29, 2.67, 35.48], [5.72, 4.12, 35.47], [2.86, 4.13, 33.36], [4.28, 2.66, 33.43], [5.73, 4.13, 33.36], [1.44, 2.66, 33.42], [4.31, 2.64, 31.34], [5.71, 4.05, 31.36], [1.44, 2.64, 31.33], [2.89, 4.04, 31.35]], "largest_force_eV_per_A": 0.056}, "notes_on_the_results": {"warnings": ["The joined cell has next to no gap in r²SCAN, so the offsets depend on how the states there are filled."]}, "run_times": ["structure search with the learned potential PET-MAD and D3 (228 atoms): 350 s on 16 vCPUs (AMD EPYC).", "r²SCAN+rVV10 potentials and edges of a bulk crystal in our DFT code, 2 runs (4 to 6 atoms): 7 s each on 16 vCPUs (AMD EPYC).", "HSE06 band edges of a bulk crystal in our DFT code, 2 runs (4 to 6 atoms): 9 to 12 s each on 16 vCPUs (AMD EPYC).", "r²SCAN+rVV10 relaxation of a slab in our DFT code, 2 runs (228 atoms): 2,632 to 3,811 s each on 60 vCPUs (Intel Xeon).", "r²SCAN+rVV10 single point of a slab in our DFT code (228 atoms): 850 s on 60 vCPUs (Intel Xeon).", "r²SCAN+rVV10 relaxation of a slab in our DFT code, 2 runs (108 to 120 atoms): 220 to 474 s each on 16 vCPUs (AMD EPYC, Intel Xeon).", "r²SCAN+rVV10 single point of a slab in our DFT code, 2 runs (108 to 120 atoms): 123 to 192 s each on 16 vCPUs (AMD EPYC)."]}